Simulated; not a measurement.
{"formula": "V2Ag3Sb4", "space_group": "P6_3/mmc", "property": "Bader charges", "method": {"name": "r²SCAN, with Bader's analysis of the density", "program": "our DFT code", "known_error": "In our tests on over 100 crystals, our DFT code's and VASP's mean charges of an element differed by 0.01 e in the median, and by about 0.3 e at most, in perchlorates, where our DFT code's match a calculation with all the electrons."}, "notes": ["Sites are numbered by element in the order of the structure's list, and are given only where an element's atoms differ by 0.05 e or more.", "A Bader charge is not an oxidation state: in a salt it's usually smaller, and in an alloy it also counts how the atoms share the space.", "Our own script averages the atoms' charges, and gives any maximum of the density on a bond between two like atoms of a non-metal or metalloid to those atoms.", "Electrons between the atoms, as in an electride, count as an atom's unless the density has a maximum there.", "The values leave out spin–orbit coupling.", "The remaining notes are on the crystal's structure and ground state.", "r²SCAN can give a metal moments that are too large, or that the real one lacks, and can choose the wrong order."], "caution": "The crystal's structure or ground state is in some doubt; see the notes after the results.", "values": {"mean_charges_e": {"V": 0.92, "Ag": -0.13, "Sb": -0.36}, "charges_of_unlike_sites_e": {"V1": 0.82, "V2": 1.01, "Sb1": -0.24, "Sb2": -0.4}, "mean_basin_volumes_Å3": {"V": 11.9, "Ag": 18.8, "Sb": 27.8}}, "structure": {"cell": {"a": 8.879, "c": 5.604}, "sites": [["V", "2a", 0, 0, 0], ["V", "2c", "1/3", "2/3", 0.25], ["Ag", "6g", 0.5, 0, 0], ["Sb", "2d", "1/3", "2/3", 0.75], ["Sb", "6h", 0.1533, 0.3066, 0.25]], "relaxed_in": "r²SCAN", "starting_structure": "a guess, made by putting other elements into another crystal's structure, and relaxing or resizing it with learned potentials"}, "ground_state": {"method": "r²SCAN", "program": "our DFT code", "energy_above_hull_meV_per_atom": 71, "magnetic_order": "ferrimagnetic"}, "notes_on_the_results": {"notes": ["The remaining notes are on the crystal's structure and ground state.", "In its magnetic order, a distortion shifts atoms by up to 0.02 Å, which is averaged out in the structure that is given."]}, "run_times": {"this_property": ["Our DFT code, r²SCAN single point with Bader charges (36 atoms, 144 k-points, spin-polarised): 6.3 min on 16 vCPUs (Intel Xeon)."]}}